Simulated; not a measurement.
{"formula": "MnAlCr4S8", "space_group": "F-43m", "property": "Bader charges", "method": {"name": "r²SCAN, with Bader's analysis of the density", "program": "our DFT code", "known_error": "In our tests on over 100 crystals, our DFT code's and VASP's mean charges of an element differed by 0.01 e in the median, and by about 0.3 e at most, in perchlorates, where our DFT code's match a calculation with all the electrons."}, "notes": ["Sites are numbered by element in the order of the structure's list, and are given only where an element's atoms differ by 0.05 e or more.", "A Bader charge is not an oxidation state: in a salt it's usually smaller, and in an alloy it also counts how the atoms share the space.", "Our own script averages the atoms' charges, and gives any maximum of the density on a bond between two like atoms of a non-metal or metalloid to those atoms.", "Electrons between the atoms, as in an electride, count as an atom's unless the density has a maximum there.", "The remaining notes are on the crystal's structure and ground state.", "Without a U, r²SCAN can turn an insulating sulfide or selenide with moments into a metal, as r²SCAN did GaV₄S₈ in our tests, though most such metals had no gap in HSE06 either.", "r²SCAN can give a metal moments that are too large, or that the real one lacks, and can choose the wrong order."], "values": {"mean_charges_e": {"Mn": 1.2, "Al": 2.31, "Cr": 1.39, "S": -1.14}, "charges_of_unlike_sites_e": {"S1": -1.24, "S2": -1.03}, "mean_basin_volumes_Å3": {"Mn": 13.7, "Al": 5.8, "Cr": 9.8, "S": 24.4}}, "structure": {"cell": {"a": 10.049}, "sites": [["Mn", "4a", 0, 0, 0], ["Al", "4c", 0.25, 0.25, 0.25], ["Cr", "16e", 0.6279, 0.6279, 0.6279], ["S", "16e", 0.3822, 0.3822, 0.3822], ["S", "16e", 0.8648, 0.8648, 0.8648]], "relaxed_in": "r²SCAN", "starting_structure": "a guess, made by putting other elements into another crystal's structure, and relaxing or resizing it with learned potentials"}, "ground_state": {"method": "r²SCAN", "program": "our DFT code", "energy_above_hull_meV_per_atom": 18, "magnetic_order": "ferrimagnetic"}, "notes_on_the_results": {"notes": ["The remaining notes are on the crystal's structure and ground state.", "The ground state's Fermi level lies about 0.4 eV above a gap of about 1.1 eV, with 1 electron between them for every 14 atoms."]}, "run_times": {"this_property": ["Our DFT code, r²SCAN single point with Bader charges (14 atoms, 7×7×7 k-mesh, spin-polarised): 1.7 min on 4 vCPUs (AMD EPYC)."]}}